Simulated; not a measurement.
{"material": "P6₃/mmc MoSe₂(0001) on P2₁2₁2₁ KAs(010)", "family": "junctions of semiconductors and insulators", "design": {"substrate": "KAs", "film": "MoSe2", "fit": 1}, "method": "One abrupt interface between two stoichiometric slabs in vacuum, at 0 K, with the film strained to the substrate. Each crystal was relaxed beforehand in r²SCAN+rVV10 in VASP. The learned potential PET-MAD ranked its faces and endings, and with D3 chose the arrangement, and but for a ferromagnet set the film's thinning and inner displacements and each slab's far face, which DFT holds as they are. r²SCAN+rVV10 in our DFT code (PAW, 480 eV, dipole correction) relaxed up to 6 Å on each side of the interface, and the same atoms of each slab alone, for up to three pairs of endings. The values are those of the pair with the highest work of separation less what its two cuts cost in the potential. Band edges are those of the unstrained bulk crystals in HSE06, plus any spin–orbit shift from r²SCAN in VASP, lined up by the atoms' potentials in each slab's middle, and followed to the interface along any field there.", "check_against_measurements": {"summary": "The valence offsets were compared with published measurements on 103 pairs, whatever face was measured, and the conduction offsets on 40, many of them derived from measured gaps. They were 0.91 and 0.93 eV off (root mean square). Half of the valence offsets were within 0.38 eV, but 19 missed by over 1 eV, and the worst by 3.9 eV. Sorted afterwards, those with a face that is said to be made neutral by a partly filled plane, or with a warning of a field, did no better than predicting no change, and those with a gap of over 6 eV were about 1.2 eV off. The work and the dipole are unchecked. About a fifth of the library was added after this comparison: most of its magnets, ordered alloys and semimetals, every crystal of over 24 atoms, and those with Pr, Nd or a noble gas.", "properties": {"valence offset": {"bar": "missed, with a mean error in a change of 0.92 eV, against a bar of 0.35 and 1.76 for predicting no change", "least_change_taken_as_resolved": "0.95 eV"}, "conduction offset": {"bar": "missed, with a mean error in a change of 0.70 eV, against a bar of 0.35 and 1.42 for predicting no change", "least_change_taken_as_resolved": "0.95 eV"}}}, "known_limit": "An outer plane is only partly filled on KAs(010) (which keeps K of a plane of K₂As). Such a face's bare levels may be far from a real surface's, and so may the line-up where the crystals hardly bond. The comparison with measurements didn't count these among its partly filled polar planes.", "warnings": ["Nothing tests whether the two crystals would react, or whether this interface could be grown. Other faces, endings or oxygen contents can give very different values."], "substrate": {"formula": "KAs", "space_group": "P2_12_12_1", "lattice_lengths_A": [6.401, 6.633, 11.551], "face": "(010)", "cells_in_the_ending": 1, "outer_planes_before_relaxing": "K, As at 1.1 Å, KAs at 1.8 Å, KAs at 2.9 Å", "hse06_gap_eV": 1.35, "spin_orbit_coupling_included": true, "bare_ionisation_energy_eV": 2.35, "bare_electron_affinity_eV": 1.0}, "film": {"formula": "MoSe2", "space_group": "P6_3/mmc", "lattice_lengths_A": [3.31, 3.31, 13.126], "face": "(0001)", "cells_in_the_ending": 1, "outer_planes_before_relaxing": "Se, Mo at 1.7 Å", "hse06_gap_eV": 1.4, "spin_orbit_coupling_included": true, "bare_ionisation_energy_eV": 5.33, "bare_electron_affinity_eV": 3.93}, "fit": "8 cells of MoSe₂(0001) on 1 of KAs(010), with [11-20] along [100], in 73.9 Å² and 152 atoms; the film is strained by +0.7% and −3.3% in the plane and +0.9% along its normal", "values": {"valence_offset_eV": -0.95, "conduction_offset_eV": -0.9, "work_of_separation_J_per_m2": 0.26, "shortest_distance_across_A": 3.22, "interface_dipole_eV": 2.03, "alignment": "staggered (type II), with the lower conduction edge in MoSe₂ and the higher valence edge in KAs"}, "standard_errors": {}, "definitions": {"valence_offset_eV": "The film's valence edge less the substrate's.", "conduction_offset_eV": "The film's conduction edge less the substrate's.", "work_of_separation_J_per_m2": "The energy to part the interface into two relaxed slabs, with the film still strained.", "shortest_distance_across_A": "The shortest distance between an atom of the substrate and one of the film.", "interface_dipole_eV": "How far joining raises the film's levels against the substrate's, from where a common vacuum level puts them."}, "search": ["the learned potential PET-MAD, with D3's dispersion, relaxed 32 placings, and has a work of separation of 0.41 J/m² for this one", "KAs ends, before relaxing and in one cell of its face, in K, As at 1.1 Å, KAs at 1.8 Å, KAs at 2.9 Å", "MoSe₂ ends, before relaxing and in one cell of its face, in Se, Mo at 1.7 Å"], "other_endings": [], "bonding": "shortest distance across 3.22 Å (Se–K, the film's atom first); contacts within 1.17 times their covalent radii and 0.7 Å of both atoms' shortest: Se–K 6.8 per nm² at 3.22–3.64 Å", "structure": {"cell_A": [[6.401, 0.0, 0.0], [0.0, 11.551, 0.0], [0.0, 0.0, 64.0]], "symbols": "K As K As As K K As As K K As As K K As As K K As As K K As As K K As As K K As As K K As As K K As As K K As As K K As As K K As As K As K Se Mo Se Se Mo Se Se Mo Se Se Mo Se Se Mo Se Se Mo Se Se Mo Se Se Mo Se Se Mo Se Se Mo Se Se Mo Se Se Mo Se Se Mo Se Se Mo Se Se Mo Se Se Mo Se Se Mo Se Se Mo Se Se Mo Se Se Mo Se Se Mo Se Se Mo Se Se Mo Se Se Mo Se Se Mo Se Se Mo Se Se Mo Se Se Mo Se Se Mo Se Se Mo Se Se Mo Se Se Mo Se", "substrate_atoms": 56, "positions_from_the_learned_potential_A": [[2.82, 6.36, 6.94], [5.96, 6.07, 8.01], [4.53, 3.19, 8.73], [1.2, 4.4, 8.91], [4.38, 7.05, 9.71], [1.09, 8.1, 10.02], [3.88, 10.56, 10.21], [2.77, 5.35, 10.56], [0.61, 11.14, 11.26], [5.86, 4.8, 11.7], [2.11, 2.41, 11.8], [5.31, 1.27, 12.05], [2.1, 10.24, 13.02], [5.31, 9.07, 13.19], [2.58, 6.74, 13.49], [3.79, 0.38, 13.79], [5.81, 6.15, 14.62], [0.62, 0.96, 14.92], [4.29, 3.3, 15.22], [1.09, 4.46, 15.38], [4.29, 7.09, 16.35], [1.09, 8.25, 16.51], [3.82, 10.59, 16.8], [2.61, 5.4, 17.1], [0.59, 11.17, 17.94], [5.78, 4.81, 18.24], [2.11, 2.48, 18.54], [5.31, 1.31, 18.7], [2.11, 10.24, 19.66], [5.31, 9.07, 19.82], [2.58, 6.74, 20.12], [3.79, 0.38, 20.42], [5.81, 6.15, 21.26], [0.62, 0.96, 21.56], [4.29, 3.3, 21.85], [1.09, 4.46, 22.01], [4.29, 7.09, 22.98], [1.09, 8.25, 23.14], [3.82, 10.59, 23.44], [2.61, 5.4, 23.74], [0.59, 11.17, 24.57], [5.78, 4.81, 24.87], [2.07, 2.46, 25.11], [5.29, 1.3, 25.31], [2.12, 10.28, 26.27], [5.37, 9.15, 26.74], [2.52, 6.88, 26.83], [3.79, 0.4, 27.05], [5.85, 6.2, 27.87], [0.68, 0.92, 28.27], [4.25, 3.43, 27.92], [1.03, 4.32, 28.28], [4.2, 6.71, 29.62], [0.96, 7.67, 30.85], [2.59, 4.91, 30.12], [5.8, 4.28, 31.2], [4.08, 1.55, 57.06], [2.48, 2.53, 55.39], [4.08, 1.55, 53.72], [2.48, 2.53, 50.43], [4.08, 1.56, 48.76], [2.48, 2.53, 47.08], [4.08, 1.56, 43.8], [2.48, 2.54, 42.12], [4.08, 1.56, 40.45], [2.47, 2.55, 37.16], [4.06, 1.56, 35.49], [2.48, 2.55, 33.81], [2.48, 4.44, 57.06], [0.88, 5.42, 55.39], [2.48, 4.44, 53.72], [0.88, 5.42, 50.43], [2.48, 4.44, 48.76], [0.88, 5.42, 47.08], [2.48, 4.45, 43.8], [0.88, 5.43, 42.12], [2.48, 4.45, 40.45], [0.88, 5.44, 37.15], [2.48, 4.45, 35.49], [0.88, 5.44, 33.84], [0.88, 1.55, 57.06], [5.68, 2.53, 55.39], [0.88, 1.55, 53.72], [5.68, 2.53, 50.43], [0.88, 1.56, 48.76], [5.68, 2.53, 47.08], [0.88, 1.56, 43.8], [5.68, 2.54, 42.12], [0.88, 1.56, 40.45], [5.68, 2.54, 37.14], [0.89, 1.56, 35.49], [5.67, 2.52, 33.85], [5.68, 4.44, 57.06], [4.08, 5.42, 55.39], [5.68, 4.44, 53.72], [4.08, 5.42, 50.43], [5.68, 4.44, 48.76], [4.08, 5.42, 47.08], [5.68, 4.45, 43.8], [4.08, 5.43, 42.12], [5.68, 4.45, 40.45], [4.07, 5.43, 37.15], [5.67, 4.46, 35.49], [4.07, 5.43, 33.82], [4.08, 7.33, 57.06], [2.48, 8.31, 55.39], [4.08, 7.33, 53.72], [2.48, 8.31, 50.43], [4.08, 7.33, 48.76], [2.48, 8.31, 47.08], [4.08, 7.34, 43.8], [2.48, 8.32, 42.12], [4.08, 7.34, 40.45], [2.48, 8.32, 37.14], [4.08, 7.34, 35.48], [2.48, 8.33, 33.83], [2.48, 10.22, 57.06], [0.88, 11.19, 55.39], [2.48, 10.22, 53.72], [0.88, 11.2, 50.43], [2.48, 10.22, 48.76], [0.88, 11.2, 47.08], [2.48, 10.23, 43.8], [0.88, 11.2, 42.12], [2.48, 10.23, 40.45], [0.87, 11.21, 37.15], [2.47, 10.24, 35.48], [0.88, 11.21, 33.8], [0.88, 7.33, 57.06], [5.68, 8.31, 55.39], [0.88, 7.33, 53.72], [5.68, 8.31, 50.43], [0.88, 7.33, 48.76], [5.68, 8.31, 47.08], [0.88, 7.34, 43.8], [5.68, 8.32, 42.12], [0.88, 7.34, 40.45], [5.67, 8.32, 37.15], [0.87, 7.35, 35.48], [5.67, 8.33, 33.82], [5.68, 10.22, 57.06], [4.08, 11.19, 55.39], [5.68, 10.22, 53.72], [4.08, 11.2, 50.43], [5.68, 10.22, 48.76], [4.08, 11.2, 47.08], [5.68, 10.23, 43.8], [4.08, 11.2, 42.12], [5.68, 10.23, 40.45], [4.08, 11.21, 37.15], [5.68, 10.24, 35.48], [4.07, 11.22, 33.81]], "relaxed_positions_A": [[2.82, 6.36, 6.94], [5.96, 6.07, 8.01], [4.53, 3.19, 8.73], [1.2, 4.4, 8.91], [4.38, 7.05, 9.71], [1.09, 8.1, 10.02], [3.88, 10.56, 10.21], [2.77, 5.35, 10.56], [0.61, 11.14, 11.26], [5.86, 4.8, 11.7], [2.11, 2.41, 11.8], [5.31, 1.27, 12.05], [2.1, 10.24, 13.02], [5.31, 9.07, 13.19], [2.58, 6.74, 13.49], [3.79, 0.38, 13.79], [5.81, 6.15, 14.62], [0.62, 0.96, 14.92], [4.29, 3.3, 15.22], [1.09, 4.46, 15.38], [4.29, 7.09, 16.35], [1.09, 8.25, 16.51], [3.82, 10.59, 16.8], [2.61, 5.4, 17.1], [0.59, 11.17, 17.94], [5.78, 4.81, 18.24], [2.11, 2.48, 18.54], [5.31, 1.31, 18.7], [2.11, 10.24, 19.66], [5.31, 9.07, 19.82], [2.58, 6.74, 20.12], [3.79, 0.38, 20.42], [5.81, 6.15, 21.26], [0.62, 0.96, 21.56], [4.29, 3.3, 21.85], [1.09, 4.46, 22.01], [4.29, 7.09, 22.98], [1.09, 8.25, 23.14], [3.82, 10.59, 23.44], [2.61, 5.4, 23.74], [0.59, 11.17, 24.57], [5.78, 4.81, 24.87], [2.06, 2.46, 25.13], [5.29, 1.3, 25.34], [2.11, 10.26, 26.28], [5.36, 9.14, 26.66], [2.53, 6.87, 26.82], [3.78, 0.37, 27.07], [5.86, 6.22, 27.95], [0.67, 0.89, 28.26], [4.22, 3.42, 27.94], [1.04, 4.33, 28.36], [4.2, 6.75, 29.71], [0.98, 7.79, 30.62], [2.59, 4.94, 30.23], [5.8, 4.3, 31.15], [4.07, 1.5, 57.05], [2.47, 2.47, 55.39], [4.07, 1.5, 53.72], [2.47, 2.48, 50.42], [4.07, 1.5, 48.75], [2.47, 2.48, 47.08], [4.07, 1.51, 43.79], [2.47, 2.48, 42.12], [4.07, 1.51, 40.45], [2.48, 2.54, 37.15], [4.06, 1.56, 35.47], [2.48, 2.54, 33.79], [2.47, 4.38, 57.05], [0.87, 5.36, 55.39], [2.47, 4.38, 53.72], [0.87, 5.37, 50.42], [2.47, 4.39, 48.75], [0.87, 5.36, 47.08], [2.47, 4.39, 43.79], [0.87, 5.37, 42.12], [2.47, 4.39, 40.45], [0.88, 5.43, 37.14], [2.48, 4.44, 35.47], [0.88, 5.43, 33.81], [0.87, 1.5, 57.05], [5.67, 2.47, 55.39], [0.87, 1.5, 53.72], [5.67, 2.48, 50.42], [0.87, 1.5, 48.75], [5.67, 2.48, 47.08], [0.87, 1.51, 43.79], [5.67, 2.48, 42.12], [0.87, 1.51, 40.45], [5.68, 2.54, 37.14], [0.89, 1.56, 35.47], [5.67, 2.52, 33.82], [5.67, 4.38, 57.05], [4.07, 5.36, 55.39], [5.67, 4.38, 53.72], [4.07, 5.37, 50.42], [5.67, 4.39, 48.75], [4.07, 5.36, 47.08], [5.67, 4.39, 43.79], [4.07, 5.37, 42.12], [5.67, 4.39, 40.45], [4.07, 5.43, 37.14], [5.67, 4.45, 35.47], [4.07, 5.42, 33.79], [4.07, 7.27, 57.05], [2.47, 8.25, 55.39], [4.07, 7.27, 53.72], [2.47, 8.25, 50.42], [4.07, 7.28, 48.75], [2.47, 8.25, 47.08], [4.07, 7.28, 43.79], [2.47, 8.26, 42.12], [4.07, 7.28, 40.45], [2.48, 8.31, 37.13], [4.08, 7.33, 35.46], [2.48, 8.32, 33.79], [2.47, 10.16, 57.05], [0.87, 11.14, 55.39], [2.47, 10.16, 53.72], [0.87, 11.14, 50.42], [2.47, 10.16, 48.75], [0.87, 11.14, 47.08], [2.47, 10.17, 43.79], [0.87, 11.15, 42.12], [2.47, 10.17, 40.45], [0.88, 11.2, 37.14], [2.48, 10.23, 35.46], [0.88, 11.2, 33.79], [0.87, 7.27, 57.05], [5.67, 8.25, 55.39], [0.87, 7.27, 53.72], [5.67, 8.25, 50.42], [0.87, 7.28, 48.75], [5.67, 8.25, 47.08], [0.87, 7.28, 43.79], [5.67, 8.26, 42.12], [0.87, 7.28, 40.45], [5.68, 8.31, 37.14], [0.88, 7.34, 35.46], [5.68, 8.31, 33.78], [5.67, 10.16, 57.05], [4.07, 11.14, 55.39], [5.67, 10.16, 53.72], [4.07, 11.14, 50.42], [5.67, 10.16, 48.75], [4.07, 11.14, 47.08], [5.67, 10.17, 43.79], [4.07, 11.15, 42.12], [5.67, 10.17, 40.45], [4.08, 11.2, 37.14], [5.68, 10.22, 35.46], [4.08, 11.2, 33.8]], "largest_force_eV_per_A": 0.047}, "run_times": ["structure search with the learned potential PET-MAD and D3 (152 atoms): 165 s on 16 vCPUs (AMD EPYC).", "r²SCAN+rVV10 potentials and edges of a bulk crystal in our DFT code, 2 runs (6 to 16 atoms): 5 to 16 s each on 16 vCPUs (AMD EPYC, Intel Xeon).", "HSE06 band edges of a bulk crystal in our DFT code, 2 runs (6 to 16 atoms): 9 to 13 s each on 16 vCPUs (AMD EPYC).", "r²SCAN+rVV10 relaxation of a slab in our DFT code, 3 runs (56 to 152 atoms): 39 to 1,566 s each on 16 vCPUs (AMD EPYC, Intel Xeon).", "r²SCAN+rVV10 single point of a slab in our DFT code, 3 runs (56 to 152 atoms): 51 to 645 s each on 16 vCPUs (Intel Xeon)."]}